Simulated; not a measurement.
{"material": "P6₃/mmc Ti₂AlC(0001) on P4/mbm RbAlF₄(100)", "family": "metals on semiconductors and insulators", "design": {"substrate": "RbAlF4", "film": "Ti2AlC", "fit": 1}, "method": "One abrupt interface between two stoichiometric slabs in vacuum, at 0 K, with the film strained to the substrate. Indices are on the axes of each space group's standard setting. Each crystal was relaxed beforehand in r²SCAN+rVV10 in VASP. The learned potential PET-MAD ranked its faces and endings, and with D3 chose the arrangement, and but for magnetic metals and some other magnets set the film's thinning and inner displacements and each slab's far face, which DFT holds as they are. r²SCAN+rVV10 in our DFT code (PAW, 480 eV, dipole correction) relaxed up to 6 Å on each side of the interface, and the same atoms of each slab alone, for up to three pairs of endings. The values are those of the pair with the highest work of separation less the cost of its two cuts, which is the potential's less what the bare slabs gain in DFT. Band edges are those of the unstrained bulk crystals in HSE06, plus any spin–orbit shift from r²SCAN in VASP, lined up by the atoms' potentials in each slab's middle, and followed to the interface along any field there.", "check_against_measurements": {"summary": "The barriers were compared with published measurements on 249 pairs, whatever face was measured and with a pair's two barriers related by its measured gap, and were 0.45 eV off for electrons and 0.53 for holes (root mean square), with the largest misses on wide gaps. Their differences between two substrates under one metal beat predicting none, though for electrons only narrowly without the gaps of over 5 eV, but those between two metals on one substrate didn't: they were 0.44 eV off against 0.38, though 70% of those measured at 0.2 eV or more had the right sign. The works were compared with those of 62 pairs, mostly from liquid drops on ceramics or glass and then raised by 28% (the median by which the solid metals' calculated surface energies exceed their liquids' measured surface tensions), and were 0.76 J/m² too high on average, most of all on nitrides, SiC and diamond, and their differences were worse than predicting none (1.04 against 0.54 J/m²). The dipole is unchecked. Where two metals' barriers were calculated to differ by 0.65 eV or more, the measured difference was typically a third of that, so a ranking of metals is the calculation's, and may not hold in real contacts. The 25 electron barriers that were calculated at 0.6 eV or less, with 1.5 eV or more for holes, were 0.5 eV too low on average. About a fifth of the library was added after this comparison: most of its magnets, ordered alloys and semimetals, every crystal of over 24 atoms, and those with Pr, Nd or a noble gas. Eleven electron barriers with those metals, seven of them Cr's, were then 0.77 eV off, or 0.43 without Cr on BN, which was 2.2 eV too low. Three more were stopped unfinished.", "properties": {"electron barrier": {"bar": "missed, with an error in a change of substrate of 0.63 eV, against a bar of 0.40 and 1.31 for predicting no change", "least_change_taken_as_resolved": "0.65 eV"}, "hole barrier": {"bar": "missed, with an error in a change of substrate of 0.80 eV, against a bar of 0.40 and 1.71 for predicting no change", "least_change_taken_as_resolved": "0.8 eV"}}, "failed": {"a barrier's change between two metals on one substrate": "an error of 0.44 eV, against a bar of 0.40 and 0.38 for predicting no change", "work of separation": "an error in a change of 1.04 J/m², against a bar of 0.45 and 0.54 for predicting no change"}}, "known_limit": "Against measurements of liquid metals on crystals with a gap, this method's works of separation did worse than predicting no change. They are those of ideal, clean faces, and can be many times the measured ones, above all on diamond, SiC and nitrides.", "warnings": ["Nothing tests how far the two crystals would react in time, or whether this interface could be grown. Other faces, endings or oxygen contents can give very different values."], "caution": "Some of these results are doubtful; see the notes after them.", "substrate": {"formula": "RbAlF4", "space_group": "P4/mbm", "lattice_lengths_A": [5.074, 5.074, 6.233], "face": "(100)", "cells_in_the_ending": 1, "outer_planes_before_relaxing": "F, RbAlF₂ at 1.0 Å, F at 2.0 Å, F at 2.5 Å", "on_the_relaxed_bare_face": "each element's outermost atom lies at a depth of 0.0 Å for F, 0.5 Å for Rb and 1.0 Å for Al", "hse06_gap_eV": 9.66, "r2scan_rvv10_gap_without_spin_orbit_coupling_eV": 8.23, "spin_orbit_coupling_included": true, "bare_ionisation_energy_eV": 9.7, "bare_electron_affinity_eV": 0.04}, "film": {"formula": "Ti2AlC", "space_group": "P6_3/mmc", "lattice_lengths_A": [3.052, 3.052, 13.682], "face": "(0001)", "cells_in_the_ending": 1, "outer_planes_before_relaxing": "Ti, C at 1.1 Å, Ti at 2.3 Å", "on_the_relaxed_bare_face": "each element's outermost atom lies at a depth of 0.0 Å for Ti, 1.1 Å for C and 4.6 Å for Al", "note": "The lattice lengths are the unstrained crystal's, and the bare levels the strained film's.", "bare_work_function_eV": 4.8}, "fit": "4 cells of Ti₂AlC(0001) on 1 of RbAlF₄(100), with [1-100] along [010], in 31.6 Å² and 80 atoms; the film is strained by +2.1% and −4.0% in the plane and +0.7% along its normal", "values": {"electron_barrier_eV": 2.36, "hole_barrier_eV": 7.3, "work_of_separation_J_per_m2": 1.19, "shortest_distance_across_A": 2.1, "interface_dipole_eV": 2.39}, "standard_errors": {"work_of_separation_J_per_m2": 0.02, "electron_barrier_eV": 0.01, "hole_barrier_eV": 0.01, "interface_dipole_eV": 0.13}, "definitions": {"electron_barrier_eV": "The substrate's conduction edge less the Fermi level.", "hole_barrier_eV": "The Fermi level less the substrate's valence edge.", "work_of_separation_J_per_m2": "The energy to part the interface into two relaxed slabs, with the film still strained.", "shortest_distance_across_A": "The shortest distance between an atom of the substrate and one of the film.", "interface_dipole_eV": "How far joining raises the film's levels against the substrate's, from where a common vacuum level puts them.", "standard_errors": "Rough allowances for tied endings, a field in a slab, charge in r²SCAN's bands or a semimetal's gap on the k-mesh. They aren't statistical, and leave out the method's own error."}, "search": ["the learned potential PET-MAD, with D3's dispersion, relaxed 64 placings of 4 pairs of endings, and has a work of separation of 1.51 J/m² for this one", "RbAlF₄ ends, before relaxing and in one cell of its face, in F, RbAlF₂ at 1.0 Å, F at 2.0 Å, F at 2.5 Å", "Ti₂AlC ends, before relaxing and in one cell of its face, in Ti, C at 1.1 Å, Ti at 2.3 Å"], "other_endings": ["in the same DFT with RbAlF₄ ending in F, RbAlF₂ at 1.5 Å, F at 2.5 Å, which ranks 0.01 J/m² behind: electron barrier 2.38 eV, hole barrier 7.28 eV, dipole +2.14 eV and work of separation 1.23 J/m², with a bare ionisation energy of 9.94 eV for RbAlF₄ and Ti–F nearest across (its joined cell's furthest atom, of F, moved 1.93 Å; less sure, for a rearranged joined cell and the start of a reaction or of mixing)", "in the same DFT with RbAlF₄ ending in F, RbAlF₂ at 1.5 Å, F at 2.5 Å and Ti₂AlC ending in Al, Ti at 2.3 Å, which ranks 0.79 J/m² behind: electron barrier 1.88 eV, hole barrier 7.78 eV, dipole +2.10 eV and work of separation 0.45 J/m², with a bare ionisation energy of 9.94 eV for RbAlF₄, a bare work function of 4.26 eV for Ti₂AlC and Al–F nearest across (its joined cell's furthest atom, of F, moved 0.26 Å)", "another pair of endings ties with the first, in this ranking or in the potential's alone, so its values could have come first"], "bonding": "shortest distance across 2.10 Å (Ti–F, the film's atom first); contacts within 1.17 times their covalent radii and 0.7 Å of both atoms' shortest: Ti–F 12.6 per nm² at 2.10–2.22 Å, Ti–Al 3.2 per nm² at 3.01 Å", "structure": {"cell_A": [[5.074, 0.0, 0.0], [0.0, 6.233, 0.0], [0.0, 0.0, 46.08]], "symbols": "F Rb Al F F F F Rb Al F F F F Rb Al F F F F Rb Al F F F F Rb Al F F F F Rb Al F F F F Rb Al F F F F Rb Al F F F Al Ti C Ti Al Ti C Ti Al Ti C Ti Al Ti C Ti Al Ti C Ti Al Ti C Ti Al Ti C Ti Al Ti C Ti", "substrate_atoms": 48, "positions_from_the_learned_potential_A": [[3.98, 0.01, 6.66], [4.86, 3.13, 7.22], [2.6, 0.0, 7.7], [2.24, 1.67, 7.38], [2.24, 4.57, 7.38], [1.03, 0.0, 8.69], [3.51, 0.0, 9.22], [2.48, 3.12, 10.1], [0.01, 0.0, 10.2], [5.04, 4.47, 10.16], [5.04, 1.76, 10.17], [1.52, 0.0, 11.22], [4.06, 6.23, 11.73], [0.0, 3.12, 12.74], [2.54, 0.0, 12.74], [2.54, 1.76, 12.74], [2.54, 4.47, 12.74], [1.02, 0.0, 13.77], [3.56, 0.0, 14.26], [2.54, 3.12, 15.28], [0.0, 0.0, 15.28], [0.0, 4.47, 15.28], [0.0, 1.76, 15.28], [1.52, 0.0, 16.3], [4.05, 0.0, 16.8], [0.0, 3.12, 17.82], [2.54, 0.0, 17.82], [2.54, 1.76, 17.82], [2.54, 4.47, 17.82], [1.02, 0.0, 18.84], [3.56, 0.0, 19.33], [2.54, 3.12, 20.36], [0.0, 0.0, 20.36], [0.0, 4.47, 20.36], [0.0, 1.76, 20.36], [1.46, 6.17, 21.5], [4.04, 6.22, 21.91], [0.05, 3.31, 22.83], [2.55, 0.06, 22.94], [2.51, 1.81, 22.77], [2.57, 4.55, 23.09], [1.18, 0.14, 24.22], [3.69, 0.27, 24.44], [2.7, 2.86, 25.12], [5.04, 0.2, 25.64], [5.03, 4.62, 25.68], [0.22, 2.0, 25.64], [2.3, 4.85, 26.77], [2.14, 4.89, 39.42], [2.96, 0.21, 37.18], [3.8, 4.89, 36.01], [2.09, 4.89, 34.85], [2.92, 0.22, 32.59], [2.09, 4.9, 30.35], [3.82, 4.91, 29.19], [2.97, 0.19, 28.04], [2.14, 1.77, 39.42], [2.96, 3.33, 37.18], [3.8, 1.77, 36.01], [2.09, 1.77, 34.85], [2.92, 3.33, 32.59], [2.09, 1.77, 30.32], [3.8, 1.77, 29.17], [2.96, 3.38, 28.13], [4.68, 0.22, 39.42], [0.42, 1.77, 37.18], [1.26, 0.21, 36.01], [4.63, 0.22, 34.85], [0.39, 1.78, 32.59], [4.63, 0.22, 30.34], [1.26, 0.21, 29.18], [0.39, 1.71, 27.98], [4.68, 3.33, 39.42], [0.42, 4.89, 37.18], [1.26, 3.33, 36.01], [4.63, 3.33, 34.85], [0.39, 4.89, 32.59], [4.64, 3.33, 30.33], [1.25, 3.33, 29.14], [0.47, 4.94, 27.99]], "relaxed_positions_A": [[3.98, 0.01, 6.66], [4.86, 3.13, 7.22], [2.6, 0.0, 7.7], [2.24, 1.67, 7.38], [2.24, 4.57, 7.38], [1.03, 0.0, 8.69], [3.51, 0.0, 9.22], [2.48, 3.12, 10.1], [0.01, 0.0, 10.2], [5.04, 4.47, 10.16], [5.04, 1.76, 10.17], [1.52, 0.0, 11.22], [4.06, 6.23, 11.73], [0.0, 3.12, 12.74], [2.54, 0.0, 12.74], [2.54, 1.76, 12.74], [2.54, 4.47, 12.74], [1.02, 0.0, 13.77], [3.56, 0.0, 14.26], [2.54, 3.12, 15.28], [0.0, 0.0, 15.28], [0.0, 4.47, 15.28], [0.0, 1.76, 15.28], [1.52, 0.0, 16.3], [4.05, 0.0, 16.8], [0.0, 3.12, 17.82], [2.54, 0.0, 17.82], [2.54, 1.76, 17.82], [2.54, 4.47, 17.82], [1.02, 0.0, 18.84], [3.56, 0.0, 19.33], [2.54, 3.12, 20.36], [0.0, 0.0, 20.36], [0.0, 4.47, 20.36], [0.0, 1.76, 20.36], [1.48, 6.19, 21.44], [4.05, 6.24, 21.88], [0.04, 3.3, 22.8], [2.55, -0.03, 22.95], [2.49, 1.71, 22.86], [2.59, 4.45, 22.82], [1.15, -0.18, 24.15], [3.64, -0.05, 24.44], [2.61, 3.05, 25.1], [5.05, 0.25, 25.62], [5.06, 4.68, 25.99], [0.09, 1.92, 25.05], [2.4, 4.87, 26.95], [2.16, 4.89, 39.61], [2.98, 0.22, 37.36], [3.81, 4.89, 36.2], [2.11, 4.89, 35.04], [2.94, 0.22, 32.78], [2.14, 4.9, 30.51], [3.86, 4.9, 29.32], [3.0, 0.23, 28.19], [2.16, 1.78, 39.61], [2.98, 3.33, 37.36], [3.81, 1.78, 36.2], [2.11, 1.78, 35.04], [2.94, 3.34, 32.78], [2.14, 1.78, 30.51], [3.85, 1.78, 29.37], [3.0, 3.34, 28.27], [4.69, 0.22, 39.61], [0.44, 1.78, 37.36], [1.28, 0.22, 36.2], [4.65, 0.22, 35.04], [0.4, 1.78, 32.78], [4.67, 0.2, 30.5], [1.31, 0.22, 29.34], [0.44, 1.72, 28.21], [4.69, 3.34, 39.61], [0.44, 4.89, 37.36], [1.28, 3.33, 36.2], [4.65, 3.33, 35.04], [0.4, 4.9, 32.78], [4.7, 3.34, 30.5], [1.3, 3.34, 29.31], [0.52, 4.94, 28.12]], "largest_force_eV_per_A": 0.044}, "notes_on_the_results": {"warnings": ["The joined cell has rearranged, moving an atom of F in RbAlF₄ by 1.7 Å, and another search could end elsewhere.", "The crystals have begun to react or mix, and the values include that. These atoms have lost at least half of their shortest bonds to their own crystal, and are bonded to the other: 1 F of RbAlF₄ (from Al to Ti)."]}, "run_times": ["structure search with the learned potential PET-MAD and D3 (80 atoms): 201 s on 16 vCPUs (Intel Xeon).", "r²SCAN+rVV10 potentials and edges of a bulk crystal in our DFT code (12 atoms): 7 s on 16 vCPUs (AMD EPYC).", "HSE06 band edges of a bulk crystal in our DFT code (12 atoms): 9 s on 16 vCPUs (AMD EPYC).", "r²SCAN+rVV10 relaxation of a slab in our DFT code, 7 runs (32 to 80 atoms): 62 to 588 s each on 16 vCPUs (Intel Xeon).", "r²SCAN+rVV10 single point of a slab in our DFT code, 7 runs (32 to 80 atoms): 29 to 223 s each on 16 vCPUs (AMD EPYC, Intel Xeon)."]}